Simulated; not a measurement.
{"property": "binding of a point defect to a dislocation", "host": "Nb", "host_structure": "bcc", "dislocation": "1/2⟨111⟩ screw dislocation", "burgers_vector": "1/2⟨111⟩, 2.83 Å long", "line": "⟨111⟩", "defect": "interstitial He", "series": ["Interstitials at the 1/2⟨111⟩ screw dislocation in Nb, by defect", "Interstitial He at the dislocations of Nb, by dislocation", "Interstitial He at the 1/2⟨111⟩ screw dislocation in bcc elements, by host"], "definition": "The defect's energy in the perfect crystal less that at its best place found at the core, each over the same cell without it, so that a positive value means attraction. The defect is defined by the atoms added and removed, and may take any shape.", "cell": "A periodic cell of 405 atoms, 8.5 Å long along the line, has two straight dislocations of opposite sign. Each lies 20 Å from the nearest other, and the cell was strained to cancel its mean normal stresses across the line, which leaves shear stresses of up to 0.1 GPa. One dislocation takes the defect.", "method": "Plane-wave PAW DFT in our DFT code, at 0 K, with no vibrations or spin–orbit coupling. Every run has a cutoff of 330 eV (the middle of its fade, and below the program's default for many elements) and Gaussian smearing of 0.25 eV. PBEsol relaxed the structures, at its own lattice. The values in r²SCAN and RPBE are single points on those, scaled to each one's own volume. Each supercell's energy follows our DFT code's search for lower electronic states, magnetic ones included. The reference is a perfect supercell of 216 atoms with the same length along the line. Forces are under 0.02 eV/Å, with the atoms over 11 Å across the line from the defect held, on a 1×1×2 k-mesh that is shifted by a quarter step. Half-shifted meshes of 2×2×7 and 3×3×7 in the two cells, run from the same moments with no new search, change PBEsol's binding by +0.03 eV, which is added to each method's value. They also decide between places within 0.08 eV.", "search": "At the core the learned potential PET-MAD made 85 relaxations, from unlike hollows and other places and from random leaps. DFT relaxed 4 structures: the lowest of those. The perfect crystal was searched likewise, with 2 in DFT.", "known_errors": "This kind of calculation narrowly missed its check against measurements. r²SCAN gave 9 of 13 bindings within a factor of 1.5 (median error 18%), while H in Al, N in Fe, O in Ta and Ag in Al were 36 to 70% too weak. Differences between like cases had 13 of 16 signs right, but a median error of 53%, where 50% was allowed. That covers only the hosts Al, Fe, Ni, Cu, Ag, Ta and W. In a test with embedded-atom potentials, this cell bound a vacancy 1% more strongly in W and 7% more strongly in Fe than a cell over twice as wide. In 5 DFT repeats, a line at least half as long again changed the binding by 0.015 eV (3%) on average. In 11 random cases, a search twice as wide and from another seed changed none by over 0.03 eV (3%). On nine bindings in Al, Cu, Mo and W, eight of them in smaller cells, r²SCAN in VASP differed by 0.012 eV (2%) on average, and by at most 0.035 eV (9%). On 27 in Al, Nb and Ta it differed by 0.029 eV (4%) on average, and most for Fe, whose moments differed too: by 0.12 eV (14%) in Ta, and by 0.23 eV in Nb, where our DFT code found no binding. In 58 tests of r²SCAN, PBEsol and RPBE on small cells, these settings gave forces within 0.5% of those at 600 eV with the default cores.", "doubts": ["Some of these results are doubtful; see the notes after them."], "binding_energy_eV": {"PBEsol": -0.01, "r²SCAN": 0.0, "RPBE": 0.01}, "agreement": "At least one is within 0.03 eV of zero, so the sign is unsure. They span 0.02 eV, or 300% of their mean size.", "by_place": {"about": "PBEsol's binding at each unlike place that it relaxed, on the relaxations' mesh, plus the finer meshes' change of the best place's binding. So the other rows can be 0.1 eV off.", "columns": ["x from the core's middle (Å)", "y", "the clean site's volume (% over the crystal's)", "nearest atoms", "binding (eV)"], "rows": [[1.9, -6.9, 1.0, "4 Nb at 1.98–2.01 Å", -0.01], [0.6, 0.0, 2.8, "4 Nb at 2.02–2.03 Å", -0.05], [2.7, 0.5, 1.7, "4 Nb at 2.01–2.14 Å", -0.11]]}, "structures_in_PBEsol": {"about": "Of the main states. Atoms are given in Å from the guest, with z along the line, and at the core y normal to {110}. The crystal's nearest neighbours are 2.83 Å apart. An interstitial's clean site is the six nearest atoms of the clean cell. A Löwdin charge depends on its basis, and suits only a comparison of the two places.", "clean_core": {"atoms_unlike_the_crystal's_by_common_neighbour_analysis_in_2.83_ang_of_line": {"other": 3}}, "at_the_core": {"ang_from_the_core's_middle": 7.2, "clean_site's_Voronoi_volume_percent_over_the_crystal's": 1.0, "nearest_atoms": "4 Nb at 1.98–2.01 Å", "host_atoms_that_moved_over_0.3_bonds": 0, "Lowdin_charge_e": 0.24, "moment_added_to_the_cell_muB": 0.0, "atoms": ["He 0.00 0.00 0.00", "Nb 1.10 -0.58 -1.54", "Nb -1.87 -0.58 0.31", "Nb 1.11 -0.57 1.56", "Nb -0.36 1.90 -0.57", "Nb -0.36 -2.85 -0.56", "Nb -0.35 1.78 2.32", "Nb 2.42 1.78 0.60", "Nb -1.74 -0.53 -2.56", "Nb -1.74 -0.53 3.13", "Nb -0.36 -2.82 2.28", "Nb 2.41 1.77 -2.23", "Nb 2.40 -2.81 0.55", "Nb -3.12 1.76 1.12", "Nb -0.34 1.77 -3.37", "Nb 3.77 -0.52 -0.33", "Nb -3.11 1.76 -1.72"]}, "in_the_perfect_crystal": {"nearest_atoms": "4 Nb at 1.99–2.00 Å", "host_atoms_that_moved_over_0.3_bonds": 0, "Lowdin_charge_e": 0.24, "moment_added_to_the_cell_muB": 0.0, "atoms": ["He 0.00 0.00 0.00", "Nb 0.36 1.89 0.50", "Nb -1.09 -0.63 -1.55", "Nb -1.08 -0.65 1.55", "Nb 1.82 -0.64 -0.51", "Nb -2.36 1.76 -0.49", "Nb 0.34 1.76 -2.40", "Nb 1.70 -0.60 2.39", "Nb 0.35 -2.93 0.48", "Nb 0.34 1.74 3.30", "Nb -2.35 1.74 2.36", "Nb 3.02 1.74 1.42", "Nb 1.69 -0.59 -3.31", "Nb -3.69 -0.59 0.47", "Nb 3.02 1.73 -1.43", "Nb -2.35 -2.91 -0.48", "Nb 0.34 -2.92 -2.36"]}}, "notes_on_the_results": {"doubts": ["The defect is hardly bound or is repelled, so the value is only that of the best place tried, 7 Å from the core's middle, and would tend to zero farther out."]}, "run_times": ["PBEsol relaxation of the host alone in the dipole's cell, with a search for lower electronic states, in our DFT code (405 atoms): 86 s on one H200.", "a search of a defect's sites and shapes, with the learned potential PET-MAD, 2 runs (216 to 405 atoms): 114 to 220 s each on 16 vCPUs (AMD EPYC, Intel Xeon).", "PBEsol relaxation of the defect in the dipole's cell, with a search for lower electronic states, in our DFT code, 4 runs (406 atoms): 78 to 85 s each on one H100.", "PBEsol single point of the host alone in the dipole's cell, on a finer mesh, in our DFT code (405 atoms): 27 s on one H200.", "PBEsol single point of the defect in the dipole's cell, on a finer mesh, in our DFT code, 2 runs (406 atoms): 30 s each on one H100.", "r²SCAN single point of the defect in the dipole's cell, with a search for lower electronic states, in our DFT code (406 atoms): 122 s on one H100.", "r²SCAN single point of the host alone in the dipole's cell, with a search for lower electronic states, in our DFT code (405 atoms): 124 s on one H100.", "RPBE single point of the defect in the dipole's cell, with a search for lower electronic states, in our DFT code (406 atoms): 69 s on one H100.", "RPBE single point of the host alone in the dipole's cell, with a search for lower electronic states, in our DFT code (405 atoms): 76 s on one H200.", "PBEsol relaxation of the host alone in the perfect supercell, with a search for lower electronic states, in our DFT code (216 atoms): 707 s on 16 vCPUs (AMD EPYC).", "PBEsol relaxation of the defect in the perfect supercell, with a search for lower electronic states, in our DFT code, 2 runs (217 atoms): 27 to 29 s each on one H100.", "PBEsol single point of the host alone in the perfect supercell, on a finer mesh, in our DFT code (216 atoms): 22 s on one H200.", "PBEsol single point of the defect in the perfect supercell, on a finer mesh, in our DFT code (217 atoms): 21 s on one H100.", "r²SCAN single point of the defect in the perfect supercell, with a search for lower electronic states, in our DFT code (217 atoms): 41 s on one H100.", "r²SCAN single point of the host alone in the perfect supercell, with a search for lower electronic states, in our DFT code (216 atoms): 1,597 s on 16 vCPUs (AMD EPYC).", "RPBE single point of the defect in the perfect supercell, with a search for lower electronic states, in our DFT code (217 atoms): 25 s on one H100.", "RPBE single point of the host alone in the perfect supercell, with a search for lower electronic states, in our DFT code (216 atoms): 891 s on 16 vCPUs (AMD EPYC)."]}